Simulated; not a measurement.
{"property": "ideal tensile strength", "host": "CaF2", "host_structure": "fluorite-type", "load": "tension along [1 1 0]", "series": ["Ideal strengths of fluorite-type CaF2", "The ideal strength of fluorite-type crystals in tension along [1 1 0]"], "definition": "The crystal is stretched along [1 1 0], which is z, with its atoms and the other five stresses relaxed. The x axis is along [0 0 1]. The ideal strength is the first peak of the true stress against the engineering strain, along a path that keeps the cell's periodicity and the symmetry that the load leaves. It is an upper bound for a crystal with no defects, and real ones usually fail far below it.", "method": "r²SCAN, PBEsol and RPBE each relaxed the crystal and followed its own path, in VASP 6.6.1 (a patched build), in a cell of 3 atoms with 512 k-points and Gaussian smearing of 0.07 eV. All values are from plane waves to 600 eV and the PAW datasets Ca_sv_GW and F_GW_new. Stresses were corrected for the basis's Pulay stress. An optimiser of ours relaxed whatever the load's symmetry leaves free, until what was left should change the stress by about 1% or 0.02 GPa, though a point, even the peak, can be some 6% high where the crystal is about to give way. The highest point was then nudged, within that symmetry, and relaxed again more tightly. A fall of under 2% or 0.03 GPa isn't counted as a peak. The peak is the highest calculated point, so its strain can be off by half a step, and its stress can be about 2% low. HSE06 is a single point at r²SCAN's peak, on 125 k-points. Its stress is the slope of its energy along that path, with r²SCAN's change to the finer mesh added, so it only estimates its own peak. The runs had no spin. r²SCAN's path was tested near its highest stress, and further back if it was unstable there. The test took the phonons by finite displacements (Phonopy), at the 8 wavevectors of a supercell of 24 atoms with 27 k-points, and long waves in every direction from the elastic constants under that stress. It misses instabilities at other wavevectors, and any that has healed by that strain. Wavevectors are in the conventional cell's reciprocal vectors. A long wave's stiffness isn't given where a phonon at Γ is imaginary. Gaps are those on the k-mesh. There is no spin–orbit coupling, zero-point motion or temperature.", "known_errors": "On the cases calculated so far, the main method missed its check against published measurements, most of them taken from abstracts or at second hand: the limit in tension should be at least the strength of the best whiskers, nanowires and sheets, and was 2.4 times that at the median of 31 axes. But it was over 10% below in 5, mostly fcc metals along [1 1 0], whose measurements are themselves doubtful. Over all, the order was right in 84% of the pairs whose measurements differ by over 30%. In a sample of cases, a finer k-mesh with less smearing moved most peaks by under 1%, but several metals' by up to 7%. Where a curve pauses, the mesh can also decide whether that pause counts as the first peak, and so change the value severalfold. Single points in a second code, our DFT code, on the same structures gave most peak stresses within 2%, and all over 1 GPa within 6%. Where PBEsol's peak was estimated in the same way as HSE06's, as a test, it missed that functional's own by 1% at the median, but by over 10% in a few cases.", "peak_stress_GPa": {"r2SCAN": 12.8, "PBEsol": 11.6, "RPBE": 7.3, "HSE06": 11.1}, "agreement": "The methods span 5.5 GPa, or 51% of their mean size.", "strain_at_the_peak_percent": {"r2SCAN": 25.0, "PBEsol": 25.0, "RPBE": 25.0}, "how_the_path_ends": {"r2SCAN, PBEsol and RPBE": "The stress passes through a smooth peak."}, "earlier_instability": "In r²SCAN the path becomes unstable at about 11.4% strain and 9.24 GPa, which is 72% of its highest stress, by a soft phonon at q = (1, 0, 0). Beyond that the crystal would leave this path. It may fail there, or turn into a less symmetric form that carries more, which wasn't followed.", "peak_stress_over_modulus_under_this_load_r2SCAN": 0.124, "unstrained_crystal": {"space_group": "Fm-3m (225)", "conventional_cell_to_which_the_indices_refer": {"r2SCAN": {"a_ang": 5.435}, "PBEsol": {"a_ang": 5.418}, "RPBE": {"a_ang": 5.608}}, "modulus_under_this_load_from_the_elastic_constants_r2SCAN_GPa": 103, "the_same_from_a_parabola_through_the_path's_first_three_points_r2SCAN_GPa": 100, "structure_r2SCAN": {"cell_ang": [[2.717, -1.922, 1.922], [2.717, 1.922, 1.922], [0.0, 0.0, 3.843]], "atoms_ang": ["Ca 0.000 0.000 0.000", "F 1.359 0.000 1.922", "F 4.076 0.000 5.765"]}}, "path_r2SCAN": {"columns": ["strain_percent", "stress_GPa", "energy_meV_per_atom", "volume_change_percent", "strain_along_x_percent", "strain_along_y_percent", "the_Ca–F_bond_that_stretches_most_ang", "gap_eV"], "rows": ["0.0 | 0.0 | 0.0 | 0.0 | 0.0 | 0.0 | 2.353 | 8.04", "1.0 | 1.0 | 0.4 | 0.4 | -0.1 | -0.5 | 2.365 | 8.0", "2.5 | 2.47 | 2.6 | 1.0 | -0.3 | -1.1 | 2.383 | 7.94", "5.0 | 4.75 | 10.0 | 2.1 | -0.6 | -2.2 | 2.416 | 7.84", "7.5 | 6.73 | 21.6 | 3.4 | -0.7 | -3.1 | 2.451 | 7.73", "10.0 | 8.42 | 36.8 | 4.7 | -0.8 | -4.0 | 2.488 | 7.62", "12.5 | 9.84 | 54.9 | 6.2 | -0.9 | -4.7 | 2.527 | 7.51", "15.0 | 10.9 | 75.3 | 7.8 | -0.8 | -5.5 | 2.568 | 7.4", "17.5 | 11.8 | 97.4 | 9.5 | -0.8 | -6.0 | 2.61 | 7.28", "20.0 | 12.3 | 120.7 | 11.3 | -0.7 | -6.5 | 2.652 | 7.17", "22.5 | 12.7 | 144.9 | 13.3 | -0.6 | -7.0 | 2.696 | 7.05", "25.0 | 12.8 | 169.4 | 15.2 | -0.4 | -7.5 | 2.741 | 6.95", "27.5 | 12.8 | 194.0 | 17.3 | -0.2 | -7.8 | 2.786 | 6.84", "30.0 | 12.7 | 218.4 | 19.4 | 0.0 | -8.2 | 2.831 | 6.74", "32.5 | 12.4 | 242.4 | 21.5 | 0.2 | -8.5 | 2.878 | 6.64"]}, "tests_of_stability_r2SCAN": {"columns": ["strain_percent", "lowest_phonon", "stiffness_of_the_softest_long_wave_GPa"], "rows": ["7.5 | 2.66 THz at q = (1, 0, 0) | 20.3", "10.0 | 1.59 THz at q = (1, 0, 0) | 14.0", "12.5 | 1.43i THz at q = (0, 0, 1) | 7.2", "20.0 | 3.76i THz at q = (0, 0, 1) | –"]}, "path_PBEsol_strain_percent_and_stress_GPa": "0.0 -0.01; 1.0 0.95; 2.5 2.31; 5.0 4.4; 7.5 6.25; 10.0 7.81; 12.5 9.07; 15.0 10.0; 17.5 10.8; 20.0 11.2; 22.5 11.5; 25.0 11.6; 27.5 11.5; 30.0 11.3", "path_RPBE_strain_percent_and_stress_GPa": "0.0 0.01; 1.0 0.69; 2.5 1.65; 5.0 3.07; 7.5 4.25; 10.0 5.24; 12.5 5.97; 15.0 6.56; 17.5 6.92; 20.0 7.16; 22.5 7.28; 25.0 7.3; 27.5 7.21; 30.0 7.07", "at_the_highest_stress_r2SCAN": {"space_group": "Immm (71)", "stresses_xx_yy_zz_yz_xz_xy_GPa_tension_positive": [0.0, 0.0, 12.8, 0.0, 0.0, 0.0], "bonds_in_the_cell_with_their_lengths_unstrained_and_here_ang": ["4 Ca–F: 2.35 to 2.74", "4 F–F: 2.72 to 2.99", "1 F–F: 2.72 to 2.77", "1 F–F: 2.72 to 2.64", "4 Ca–F: 2.35 to 2.25"], "structure": {"cell_ang": [[2.707, -1.778, 2.402], [2.707, 1.778, 2.402], [0.0, 0.0, 4.804]], "atoms_ang": ["Ca 0.000 0.000 0.000", "F 1.320 0.000 2.402", "F 4.094 0.000 7.206"]}}, "gaps_there_on_HSE06's_mesh_eV": {"HSE06": 8.32, "r2SCAN": 6.96}, "run_times": ["r²SCAN relaxation of the crystal, in VASP (3 atoms): 102 s on 16 vCPUs (AMD EPYC).", "r²SCAN relaxations along the path, in VASP (3 atoms): 809 s on 16 vCPUs (Intel Xeon).", "HSE06 single point at the peak, in VASP (3 atoms): 271 s on 32 vCPUs (AMD EPYC).", "r²SCAN single point at the peak, in VASP (3 atoms): 18 s on 16 vCPUs (AMD EPYC).", "r²SCAN phonons and stiffness of the unstrained crystal, in VASP (24 atoms): 452 s on 32 vCPUs (AMD EPYC).", "r²SCAN phonons and stiffness of the strained crystal, in VASP, 4 runs (24 atoms): 443 to 482 s each on 32 vCPUs (AMD EPYC).", "PBEsol relaxation of the crystal, in VASP (3 atoms): 12 s on 16 vCPUs (AMD EPYC).", "PBEsol relaxations along the path, in VASP (3 atoms): 128 s on 16 vCPUs (AMD EPYC).", "RPBE relaxation of the crystal, in VASP (3 atoms): 18 s on 16 vCPUs (AMD EPYC).", "RPBE relaxations along the path, in VASP (3 atoms): 178 s on 16 vCPUs (AMD EPYC)."]}